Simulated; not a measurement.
{"material": "amorphous Sb₁₀As₉Si₅S₇₆", "family": "chalcogenide glasses", "design": {"Ge": 0, "As": 9, "Sb": 10, "Si": 5, "Ga": 0, "chalcogens": {"S": 100}}, "nominal_atomic_percent": {"Sb": 10, "As": 9, "Si": 5, "S": 76.0}, "method": "One small cell of this glass. Two learned potentials were used, both NEPs fitted to r²SCAN-D3. The second is the first, fitted further with 1,739 structures of Sb with S, Se or Te. The second quenched this cell from the melt, at the density of its own larger glasses. The first's quench, which is also among the runs, only gave the glass's own record its density. r²SCAN-D3 in the DFT code relaxed the atoms without spin, with the volume held, and HSE06 was run on the result. A gap lies between a cell's highest filled and lowest empty levels at Γ. The gap without tail states leaves about four orbitals per hundred atoms out of each band. The formation energy is from the elements' crystals, with no correction. The quench is many orders of magnitude faster than any real melt's, and the glass has no hydrogen or pores, so a deposited film may be denser or lighter. This composition may crystallise or unmix when it is really melted. The potentials' structures are approximate, which can leave the gaps a little too narrow, and the second's haven't been compared with measurements. No glass with Sb and without Ge was compared with measurements.", "check_against_measurements": "None of these values has been checked against measurements.", "atoms_in_the_cell": {"As": 8, "S": 62, "Sb": 8, "Si": 4}, "shows_crystalline_order": false, "formation_energy_ev_per_atom": -0.122, "r2scan_gap_ev": null, "r2scan_gap_without_tail_states_ev": 2.118, "hse06_gap_ev": null, "hse06_gap_without_tail_states_ev": 2.78, "relaxation": {"converged": true, "largest_force_left_ev_per_angstrom": 0.037}, "structure_from_the_learned_potential": {"cubic_cell_side_angstrom": 13.123, "positions_angstrom": {"As": [[12.001, 4.743, 12.321], [8.298, 11.813, 1.56], [2.741, 8.448, 1.202], [6.653, 7.331, 2.516], [5.264, 3.027, 7.684], [0.899, 11.729, 12.072], [11.812, 11.251, 9.594], [3.59, 2.523, 1.979]], "S": [[8.473, 6.482, 3.689], [7.57, 7.398, 0.424], [10.084, 12.904, 3.702], [6.634, 4.773, 6.915], [3.525, 12.426, 0.337], [8.23, 12.967, 11.861], [12.871, 9.401, 10.619], [5.803, 7.972, 5.827], [5.887, 2.065, 0.827], [0.084, 5.066, 9.575], [0.818, 8.15, 5.573], [9.228, 13.085, 6.945], [12.28, 4.75, 5.656], [10.787, 12.965, 5.652], [9.583, 10.726, 9.83], [12.944, 2.681, 12.192], [9.253, 9.559, 8.183], [2.211, 3.102, 5.987], [6.241, 11.811, 8.275], [3.51, 7.998, 3.263], [12.864, 10.833, 3.453], [9.852, 4.088, 11.601], [10.908, 5.45, 6.985], [6.795, 9.54, 3.051], [1.285, 3.286, 2.488], [9.283, 0.442, 0.394], [5.987, 1.352, 6.316], [3.599, 0.752, 3.474], [6.082, 8.867, 10.283], [9.599, 4.989, 9.776], [3.142, 7.3, 10.849], [11.681, 2.853, 5.135], [6.181, 6.274, 12.486], [11.459, 7.927, 10.665], [3.589, 2.203, 11.302], [6.44, 2.451, 9.547], [10.178, 9.459, 4.743], [1.579, 11.666, 6.474], [7.818, 4.539, 3.8], [4.499, 4.089, 3.335], [12.028, 12.583, 11.383], [10.022, 10.39, 1.392], [3.248, 6.099, 7.392], [6.196, 7.252, 8.97], [6.675, 1.359, 2.532], [0.727, 0.255, 7.094], [8.015, 3.873, 5.72], [3.411, 9.379, 7.97], [1.725, 0.296, 0.32], [5.429, 12.996, 3.18], [5.226, 3.374, 10.929], [11.603, 2.31, 8.717], [2.439, 5.772, 12.085], [11.264, 4.491, 1.345], [4.95, 12.859, 7.062], [2.999, 6.219, 0.867], [12.562, 7.393, 0.627], [11.996, 6.206, 2.198], [4.619, 9.285, 0.18], [7.203, 11.35, 12.628], [2.077, 12.225, 10.215], [10.865, 7.67, 12.621]], "Sb": [[0.713, 1.521, 4.87], [7.932, 10.968, 6.602], [4.263, 12.898, 11.147], [4.755, 9.76, 4.461], [1.535, 7.788, 7.909], [12.573, 10.178, 5.846], [0.623, 2.657, 9.877], [2.29, 4.795, 4.185]], "Si": [[4.957, 7.886, 11.786], [10.748, 10.889, 3.303], [4.629, 7.711, 7.559], [11.372, 4.395, 8.767]]}}, "structure_relaxed_by_dft": {"cubic_cell_side_angstrom": 13.123, "positions_angstrom": {"As": [[11.788, 4.995, 12.156], [8.933, 12.396, 2.091], [2.795, 8.568, 1.506], [6.945, 6.829, 2.835], [5.147, 2.804, 7.836], [0.397, 11.454, 11.828], [11.245, 11.709, 9.048], [3.207, 2.41, 2.077]], "S": [[8.919, 6.344, 3.917], [7.671, 6.562, 0.69], [11.035, 12.84, 3.625], [6.104, 4.548, 6.718], [2.87, 12.213, 0.536], [8.183, 1.582, 0.115], [12.704, 9.856, 9.341], [6.129, 7.905, 5.983], [6.71, 2.647, 1.408], [0.343, 4.72, 9.36], [1.254, 8.108, 5.789], [8.856, 0.116, 6.184], [12.138, 4.698, 5.043], [10.789, 12.907, 5.71], [9.292, 10.721, 9.587], [12.628, 2.912, 12.395], [9.313, 9.737, 7.777], [2.028, 3.069, 6.202], [6.423, 11.742, 8.206], [3.78, 7.499, 3.215], [0.056, 10.186, 3.382], [9.727, 4.461, 11.304], [11.27, 5.603, 6.736], [6.899, 9.114, 2.889], [1.121, 3.065, 2.66], [9.758, 1.334, 1.457], [5.731, 1.245, 6.315], [3.545, 0.65, 3.597], [6.406, 8.212, 10.531], [9.882, 5.468, 9.51], [3.456, 6.19, 11.013], [11.605, 2.759, 5.03], [5.904, 5.76, 13.075], [11.556, 8.252, 9.957], [3.645, 1.649, 10.967], [6.595, 2.121, 9.461], [9.944, 9.6, 4.509], [1.663, 11.556, 6.505], [8.454, 4.378, 4.353], [4.26, 4.005, 3.25], [11.82, 12.776, 11.0], [10.424, 10.95, 1.191], [3.41, 5.958, 7.267], [6.316, 6.674, 9.12], [6.75, 1.521, 3.071], [0.705, 0.051, 7.37], [8.129, 4.255, 6.368], [3.784, 9.123, 8.348], [1.063, 13.085, 0.15], [5.3, 0.025, 2.778], [5.46, 2.616, 11.115], [11.267, 2.348, 8.671], [1.753, 6.945, 11.956], [11.434, 5.074, 1.263], [4.94, 12.635, 7.089], [2.007, 6.544, 0.814], [12.133, 8.235, 0.206], [11.029, 7.133, 1.492], [4.392, 9.065, 13.015], [7.611, 12.771, 13.111], [2.05, 11.726, 10.25], [10.772, 8.729, 11.764]], "Sb": [[0.641, 1.359, 5.221], [7.778, 10.95, 6.248], [4.037, 12.368, 11.467], [4.958, 9.351, 4.356], [1.813, 7.637, 8.118], [12.881, 10.033, 5.877], [0.203, 2.329, 10.092], [2.093, 4.672, 4.321]], "Si": [[5.038, 7.359, 11.943], [11.127, 10.645, 3.226], [4.886, 7.458, 7.665], [11.535, 4.443, 8.529]]}}, "notes_on_the_results": {"why_null": "Values of r2scan_gap_ev and hse06_gap_ev that aren't known to be sound are left out."}, "run_times": ["the first learned potential's quench at 0.5 K/ps in LAMMPS, 4 melts to a run, 4 runs (400 atoms): 6,314 to 6,529 s each on 4 vCPUs (AMD EPYC).", "the second learned potential's quench at 0.5 K/ps in LAMMPS, 16 melts to a run: 5,709 s on 16 vCPUs (AMD EPYC).", "the second learned potential's quench of small cells in LAMMPS, 6 cells to a run: 131 s on 8 vCPUs (AMD EPYC).", "r²SCAN-D3 relaxation of the atoms in the DFT code, 6 cells to a run: 441 s on 16 vCPUs (Intel Xeon).", "HSE06 single point, 6 cells to a run: 129 s on 16 vCPUs (Intel Xeon).", "r²SCAN-D3 single point, 6 cells to a run: 76 s on 16 vCPUs (Intel Xeon)."]}